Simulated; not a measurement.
{"formula": "La3Mn2Si2N3", "space_group": "I4/mmm", "property": "orbital make-up of the electronic states", "method": {"name": "r²SCAN, with Löwdin's projections of the states", "program": "our DFT code", "known_error": "In our tests on 61 crystals, our DFT code and VASP agreed within 0.05 eV on a centre and 1 point on a share nine times in ten, but another choice of orbitals often changes a share by 10 to 60% of itself, and typically moves a centre by 0.1 eV, or by 0.3 for an early metal's d and 0.7 for a metal's p."}, "notes": ["Our DFT code projects the states on free atoms' orbitals, made orthogonal by Löwdin's method, and our own script averages over energy, so counts and shares are approximate.", "A shell's centre is the mean energy of the middle 80% of its filled states, over all its element's atoms, and its marks are the means around their 10% and 90% points. Its count includes its share of the bonds, so a formally empty shell has one too.", "What a shell has below the lowest energy that is counted, as in the 2s bands of N, O and F, is left out, so its count can be short.", "Energies are from the Fermi level, and states are counted down to −12 eV. A shell may have gaps between its marks, so its centre is a mean and needn't be a level. Weight in a distant band can pull a mark far out, and the centre too.", "Densities of states are of both spins, and are converged to about 5%, except beside narrow peaks and in dips. Those at the Fermi level are averaged over about 0.1 eV, so beside a steep edge they take in its tail.", "The rest of the states lies in shells that aren't named, such as most elements' outer s, or in no orbital, as between the atoms. Most metals' empty p shells aren't projected on, so their neighbours' counts and shares take in part of that weight.", "The d shell of La is wide enough to take in part of the neighbours' states, so its weight in the filled states and at the Fermi level can be too high.", "The f shell of La is empty in the free atom, so its count is mixed in from other states, and its weight in the filled states and at the Fermi level depends much on the projection.", "The remaining notes are on the crystal's structure and ground state.", "r²SCAN can give a metal moments that are too large, or that the real one lacks, and can choose the wrong order."], "caution": "The crystal's structure or ground state is in some doubt; see the notes after the results.", "structure": {"cell": {"a": 3.826, "c": 22.809}, "sites": [["La", "2a", 0, 0, 0], ["La", "4e", 0, 0, 0.3844], ["Mn", "4d", 0, 0.5, 0.25], ["Si", "4e", 0, 0, 0.1857], ["N", "2b", 0, 0, 0.5], ["N", "4e", 0, 0, 0.1084]], "relaxed_in": "r²SCAN", "starting_structure": "a guess, made by putting other elements into another crystal's structure, and relaxing or resizing it with learned potentials"}, "values": {"filled_shells": {"La 5d": {"electrons_per_atom": 1.6, "centre_eV": -2.7, "lower_mark_eV": -5.5, "upper_mark_eV": -0.8}, "La 4f": {"electrons_per_atom": 0.2, "centre_eV": -2.13, "lower_mark_eV": -4.6, "upper_mark_eV": -0.5}, "Mn 3d": {"electrons_per_atom": 5.8, "centre_eV": -2.3, "lower_mark_eV": -4.1, "upper_mark_eV": -0.6}, "Si 3p": {"electrons_per_atom": 2.6, "centre_eV": -3.29, "lower_mark_eV": -5.6, "upper_mark_eV": -0.8}, "N 2p": {"electrons_per_atom": 4.0, "centre_eV": -2.99, "lower_mark_eV": -5.0, "upper_mark_eV": -1.4}}, "states_at_the_fermi_level_per_eV_per_atom": 0.18, "mean_states_per_eV_per_atom_in_ranges_from_the_fermi_level": {"−1.5 to 0 eV": 0.47, "−0.3 to 0 eV": 0.39, "0 to 0.3 eV": 0.1, "0 to 1.5 eV": 0.35}, "shares_at_the_fermi_level_percent": {"Mn 3d": 44, "La 5d": 24, "Si 3p": 16, "N 2p": 5, "La 4f": 3, "the rest": 7}, "states_at_the_fermi_level_per_eV_per_atom_of_its_element": {"La 5d": 0.14, "La 4f": 0.02, "Mn 3d": 0.39, "Si 3p": 0.14, "N 2p": 0.029}}, "ground_state": {"method": "r²SCAN", "program": "our DFT code", "energy_above_hull_meV_per_atom": 18, "magnetic_order": "antiferromagnetic"}, "notes_on_the_results": {"notes": ["Within 1.5 eV of the Fermi level the density of states, per eV and atom and averaged over about 0.1 eV, is highest (0.69) at the upper end of that range. Within 1.5 eV of the Fermi level it is lowest (0.076) at +0.15 eV.", "The remaining notes are on the crystal's structure and ground state.", "In its magnetic order, a distortion strains the crystal by up to 1.4% and shifts atoms by up to 0.09 Å, which is averaged out in the structure that is given.", "The ground state's bands, in r²SCAN, touch or overlap only slightly, and that functional can close a real gap."]}, "run_times": {"this_property": ["Our DFT code, r²SCAN single point with density of states (20 atoms, 405 k-points, 2,601-point k-mesh for the density of states, spin-polarised): 4.2 min on 16 vCPUs (AMD EPYC)."]}}